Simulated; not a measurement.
{"formula": "Cs2NaCmBr6", "space_group": "Fm-3m", "property": "effective masses", "method": {"name": "r²SCAN+rVV10 without spin–orbit coupling or phonons, as the bare bands' conductivity masses, averaged over each edge's carriers at 300 K", "program": "The DFT code and BoltzTraP2 26.3.1", "known_error": "We have no test on magnets or on bands as narrow as its electrons', whose masses depend strongly on the functional, and whose real carriers often hop as small polarons."}, "notes": ["The distance to the next band is the least at one k-point, among the states within 0.1 eV of the edge.", "A density-of-states mass is that of one band with both spins which would hold as many carriers.", "Spin–orbit coupling splits a degenerate valence top, and in our tests on nine cubic crystals made the holes' density-of-states mass 1.8 times lighter.", "The moments are held in their order, which a real crystal may have lost at 300 K. Another order, even of nearly the same energy, can halve or double a heavy mass.", "Values are capped at 50 mₑ. A heavier mass is only rough, and the interpolation's noise can make it far too light.", "In reality an actinide's 5f bands are much changed by spin–orbit coupling and by correlation, which are left out, so the figures for any edge that is made of them are only a rough guide.", "The remaining notes are on the crystal's structure and ground state.", "Nearly all the compounds of Cm from which the hull is built are copies of like elements' compounds, so a missing competing phase is likelier than usual.", "The gap of a halide in r²SCAN+rVV10 is typically 25 to 35% too narrow, by our tests.", "With spin–orbit coupling a gap in r²SCAN+rVV10 is usually too narrow, so it needn't be nearer the real one than the gap without.", "r²SCAN+rVV10 can choose the wrong magnetic order, or give one to a crystal that really has none."], "caution": "Some of these results are doubtful; see the notes after them.", "values": {"electron_mass_mₑ": "over 50", "electron_density_of_states_mass_mₑ": 19, "effective_density_of_conduction_states_at_300_K_per_cm3": 2.1e+21, "conduction_bottom_at": "Γ", "distance_to_the_next_conduction_band_of_its_spin_eV": 0.12, "distance_to_the_conduction_bottom_of_the_other_spin_eV": 0.96, "hole_mass_mₑ": 2.5, "hole_density_of_states_mass_mₑ": 4.1, "effective_density_of_valence_states_at_300_K_per_cm3": 2.1e+20, "valence_top_at": "Γ", "distance_to_the_next_valence_band_of_its_spin_eV": 0.0, "distance_to_the_valence_top_of_the_other_spin_eV": 0.18}, "structure": {"cell": {"a": 11.319}, "sites": [["Cs", "8c", 0.25, 0.25, 0.25], ["Na", "4a", 0, 0, 0], ["Cm", "4b", 0.5, 0.5, 0.5], ["Br", "24e", 0.2504, 0, 0]], "relaxed_in": "r²SCAN+rVV10", "starting_structure": "a guess, made by putting other elements into another crystal's structure, with its cell estimated from like compounds, by learned potentials and a fit to DFT's volumes"}, "ground_state": {"method": "r²SCAN+rVV10", "program": "dft", "energy_above_hull_meV_per_atom": 0, "magnetic_order": "ferromagnetic", "kind_of_order_is_decided_in_this_method": false}, "notes_on_the_results": {"notes": ["Electrons, whose edge lies at Γ: 1600 mₑ in all directions. Their density-of-states mass, that of one band with both spins which would hold as many carriers as all their valleys do, is 19.0 mₑ. At the edge's own wavevector, the next band of its spin lies 0.15 eV higher. Among the states within 0.1 eV of the edge, that vertical distance falls to about 0.12 eV. The other spin's edge lies about 0.96 eV higher.", "Three bands of one spin meet at the valence top, to within 5 meV.", "HSE06 puts a band edge in another valley, so the masses may differ from these.", "HSE06 puts the conduction bottom in the other spin, so the electrons' masses may differ from these.", "The remaining notes are on the crystal's structure and ground state.", "The magnetic order is undecided, since the lowest states are too close to rank with confidence. The spins lie 8.0 Å or more apart and hardly couple, so they would be paramagnetic at all but the lowest temperatures.", "The gap depends on the order: in r²SCAN+rVV10 and on the same k-points, another state, with opposed spins and no net moment, has a gap that is 0.08 eV wider."]}, "run_times": {"this_property": ["r²SCAN+rVV10 single point with band energies, 6 runs (10 atoms, 128 k-points, spin-polarised): from 19 s (bands at 10 k-points) to 67 s (bands at 320 k-points) on 16 vCPUs, summing to 3.4 min.", "r²SCAN+rVV10 single point with band energies (10 atoms, 128 k-points, bands at 1 k-point, spin-polarised): 35 s on 4 vCPUs (Intel Xeon).", "BoltzTraP2, band interpolation and Boltzmann transport (10 atoms, 16 bands, 221 irreducible k-points): 10 s on 4 vCPUs (AMD EPYC).", "Together these used 58 vCPU-minutes."]}}